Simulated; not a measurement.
{"series": "Selective deposition: Hf(NEtMe)₄ [tetrakis(ethylmethylamido)hafnium] on a layer of each inhibitor on amorphous Si₃N₄ with 4.3 NH₂ and 4.3 NH per nm²", "what_changes": "the inhibitor", "about": "These values are gathered from the members' own records, and the series may have further members that aren't given here. A pair of members is compared in the methods that have both. The methods disagree on it if two put it in opposite orders, each by more than any stated margin, and it's otherwise too close to tell if one is within that margin. Signs are counted likewise. A percentage is null where the mean size is within the margin. Agreement between methods doesn't show that they're right.", "quantities": [{"quantity": "the whole precursor's adsorption energy on the full layer, in eV", "methods_and_checks": ["Plane-wave PAW DFT on slabs in the DFT code. Learned potentials proposed the structures, r²SCAN+rVV10 converged them, and any other method is a single point on those. Energies have no zero-point terms. Each member has the fastest of its searched reactions, by transition-state theory at 250 °C and 10 Pa, so the sort can change along the series. A product can fall back until its by-product leaves, or until a further step uses it up, which is assumed to take a second. An H atom that splits off an arriving molecule on a metal is assumed not to return. The layer is one packing in a small periodic cell, on an ideal slab, and a missing molecule repeats in every cell. A real layer has a range of gaps, and boundaries and dirt, and can spread aside to make room. A co-reactant can also change it, as by hydrolysing a silane's remaining ligands. So these numbers don't say whether a real film grows. No barrier in a layer has been checked against a measurement. Forty cases on layers were searched again, from another seed and with twice the effort. In r²SCAN+rVV10, 76 bound states moved by 0.06 eV on average (5% of the binding), and three were lower by 0.2 to 0.9 eV. 126 reactions' tops moved by 0.15 eV (13% of their mean distance from the gas's level): 12 were lower by 0.2 to 1.3 eV, and 14 higher by 0.2 to 1.0. So the fastest rate at 250 °C moved over a hundredfold on 17 of 75 faces. Both searches share their potentials and their rules for sites, and can miss the same path. These are calculated steps on ideal slabs, and no forecast of whether or where a film grows, even where the methods agree. A rule that we built on such steps called 22 of 50 published cases of selective deposition rightly (44%), where always saying “no selectivity” gets 25."], "members": [{"member": "AcOH [acetic acid]", "r²SCAN+rVV10": -0.99, "rev-vdW-DF2": -0.85, "optB88-vdW": -1.29, "HSE06-D3(BJ)": -0.99, "ωB97M-V": -1.12}, {"member": "Hacac [acetylacetone (enol)]", "r²SCAN+rVV10": -0.9, "rev-vdW-DF2": -0.72, "optB88-vdW": -1.11, "HSE06-D3(BJ)": -0.78, "ωB97M-V": -0.96}, {"member": "butanal", "r²SCAN+rVV10": -1.3, "rev-vdW-DF2": -1.18, "optB88-vdW": -1.68, "HSE06-D3(BJ)": -1.42}], "agreement": {"margin": 0.1, "all methods": {"on_each_member's_sign": {"agree": 3, "disagree": 0}, "on_each_pair's_order": {"agree": 2, "disagree": 0, "too_close_to_tell": 1}}, "rev-vdW-DF2 against r²SCAN+rVV10": {"on_each_member's_sign": {"agree": 3, "disagree": 0}, "on_each_pair's_order": {"agree": 2, "disagree": 0, "too_close_to_tell": 1}, "mean_difference": 0.147, "mean_absolute_difference_as_percent_of_the_mean_size": 13.8, "mean_absolute_difference_in_changes_between_members_as_percent_of_their_mean_size": 15.0}, "optB88-vdW against r²SCAN+rVV10": {"on_each_member's_sign": {"agree": 3, "disagree": 0}, "on_each_pair's_order": {"agree": 2, "disagree": 0, "too_close_to_tell": 1}, "mean_difference": -0.297, "mean_absolute_difference_as_percent_of_the_mean_size": 27.9, "mean_absolute_difference_in_changes_between_members_as_percent_of_their_mean_size": 42.5}, "HSE06-D3(BJ) against r²SCAN+rVV10": {"on_each_member's_sign": {"agree": 3, "disagree": 0}, "on_each_pair's_order": {"agree": 2, "disagree": 0, "too_close_to_tell": 1}, "mean_difference": 0.0, "mean_absolute_difference_as_percent_of_the_mean_size": 7.5, "mean_absolute_difference_in_changes_between_members_as_percent_of_their_mean_size": 60.0}, "ωB97M-V against r²SCAN+rVV10": {"on_each_member's_sign": {"agree": 2, "disagree": 0}, "on_each_pair's_order": {"agree": 0, "disagree": 0, "too_close_to_tell": 1}, "mean_difference": -0.095, "mean_absolute_difference_as_percent_of_the_mean_size": 10.1, "mean_absolute_difference_in_changes_between_members_as_percent_of_their_mean_size": null}}}, {"quantity": "the energy of the fastest reaction's top on the full layer, from the reactants, in eV", "methods_and_checks": ["Plane-wave PAW DFT on slabs in the DFT code. Learned potentials proposed the structures, r²SCAN+rVV10 converged them, and any other method is a single point on those. Energies have no zero-point terms. Each member has the fastest of its searched reactions, by transition-state theory at 250 °C and 10 Pa, so the sort can change along the series. A product can fall back until its by-product leaves, or until a further step uses it up, which is assumed to take a second. An H atom that splits off an arriving molecule on a metal is assumed not to return. The layer is one packing in a small periodic cell, on an ideal slab, and a missing molecule repeats in every cell. A real layer has a range of gaps, and boundaries and dirt, and can spread aside to make room. A co-reactant can also change it, as by hydrolysing a silane's remaining ligands. So these numbers don't say whether a real film grows. No barrier in a layer has been checked against a measurement. Forty cases on layers were searched again, from another seed and with twice the effort. In r²SCAN+rVV10, 76 bound states moved by 0.06 eV on average (5% of the binding), and three were lower by 0.2 to 0.9 eV. 126 reactions' tops moved by 0.15 eV (13% of their mean distance from the gas's level): 12 were lower by 0.2 to 1.3 eV, and 14 higher by 0.2 to 1.0. So the fastest rate at 250 °C moved over a hundredfold on 17 of 75 faces. Both searches share their potentials and their rules for sites, and can miss the same path. These are calculated steps on ideal slabs, and no forecast of whether or where a film grows, even where the methods agree. A rule that we built on such steps called 22 of 50 published cases of selective deposition rightly (44%), where always saying “no selectivity” gets 25."], "members": [{"member": "AcOH [acetic acid]", "note": "N–H* + Hf(NEtMe)₄ → N–Hf(NEtMe)₃* + HNEtMe.", "r²SCAN+rVV10": 0.85, "rev-vdW-DF2": 1.14, "optB88-vdW": 0.65, "HSE06-D3(BJ)": 0.98, "ωB97M-V": 0.67}, {"member": "Hacac [acetylacetone (enol)]", "note": "[C₅H₇O₂]* + Hf(NEtMe)₄ → NEtMe* + [C₅H₇O₂]Hf(NEtMe)₃, where the inhibitor's group is in square brackets. Its top is a constrained structure, and no saddle. Somewhere on its path other bonds changed too, or an inhibitor was pushed up.", "r²SCAN+rVV10": 4.98, "rev-vdW-DF2": 5.2, "optB88-vdW": 4.68, "HSE06-D3(BJ)": 5.47, "ωB97M-V": 5.1}, {"member": "butanal", "note": "N–H* + Hf(NEtMe)₄ → N–Hf(NEtMe)₃* + HNEtMe.", "rev-vdW-DF2": -0.48, "optB88-vdW": -0.98, "HSE06-D3(BJ)": -0.78}]}, {"quantity": "the whole precursor's adsorption energy on the layer with one molecule missing, in eV", "methods_and_checks": ["Plane-wave PAW DFT on slabs in the DFT code. Learned potentials proposed the structures, r²SCAN+rVV10 converged them, and any other method is a single point on those. Energies have no zero-point terms. Each member has the fastest of its searched reactions, by transition-state theory at 250 °C and 10 Pa, so the sort can change along the series. A product can fall back until its by-product leaves, or until a further step uses it up, which is assumed to take a second. An H atom that splits off an arriving molecule on a metal is assumed not to return. The layer is one packing in a small periodic cell, on an ideal slab, and a missing molecule repeats in every cell. A real layer has a range of gaps, and boundaries and dirt, and can spread aside to make room. A co-reactant can also change it, as by hydrolysing a silane's remaining ligands. So these numbers don't say whether a real film grows. No barrier in a layer has been checked against a measurement. Forty cases on layers were searched again, from another seed and with twice the effort. In r²SCAN+rVV10, 76 bound states moved by 0.06 eV on average (5% of the binding), and three were lower by 0.2 to 0.9 eV. 126 reactions' tops moved by 0.15 eV (13% of their mean distance from the gas's level): 12 were lower by 0.2 to 1.3 eV, and 14 higher by 0.2 to 1.0. So the fastest rate at 250 °C moved over a hundredfold on 17 of 75 faces. Both searches share their potentials and their rules for sites, and can miss the same path. These are calculated steps on ideal slabs, and no forecast of whether or where a film grows, even where the methods agree. A rule that we built on such steps called 22 of 50 published cases of selective deposition rightly (44%), where always saying “no selectivity” gets 25."], "members": [{"member": "AcOH [acetic acid]", "r²SCAN+rVV10": -1.21, "rev-vdW-DF2": -1.03, "optB88-vdW": -1.45, "HSE06-D3(BJ)": -1.16, "ωB97M-V": -1.33}, {"member": "Hacac [acetylacetone (enol)]", "r²SCAN+rVV10": -1.17, "rev-vdW-DF2": -0.99, "optB88-vdW": -1.42, "HSE06-D3(BJ)": -1.04, "ωB97M-V": -1.22}], "agreement": {"margin": 0.1, "all methods": {"on_each_member's_sign": {"agree": 2, "disagree": 0}, "on_each_pair's_order": {"agree": 0, "disagree": 0, "too_close_to_tell": 1}}, "rev-vdW-DF2 against r²SCAN+rVV10": {"on_each_member's_sign": {"agree": 2, "disagree": 0}, "on_each_pair's_order": {"agree": 0, "disagree": 0, "too_close_to_tell": 1}, "mean_difference": 0.18, "mean_absolute_difference_as_percent_of_the_mean_size": 15.1, "mean_absolute_difference_in_changes_between_members_as_percent_of_their_mean_size": null}, "optB88-vdW against r²SCAN+rVV10": {"on_each_member's_sign": {"agree": 2, "disagree": 0}, "on_each_pair's_order": {"agree": 0, "disagree": 0, "too_close_to_tell": 1}, "mean_difference": -0.245, "mean_absolute_difference_as_percent_of_the_mean_size": 20.6, "mean_absolute_difference_in_changes_between_members_as_percent_of_their_mean_size": null}, "HSE06-D3(BJ) against r²SCAN+rVV10": {"on_each_member's_sign": {"agree": 2, "disagree": 0}, "on_each_pair's_order": {"agree": 0, "disagree": 0, "too_close_to_tell": 1}, "mean_difference": 0.09, "mean_absolute_difference_as_percent_of_the_mean_size": 7.6, "mean_absolute_difference_in_changes_between_members_as_percent_of_their_mean_size": null}, "ωB97M-V against r²SCAN+rVV10": {"on_each_member's_sign": {"agree": 2, "disagree": 0}, "on_each_pair's_order": {"agree": 0, "disagree": 0, "too_close_to_tell": 1}, "mean_difference": -0.085, "mean_absolute_difference_as_percent_of_the_mean_size": 7.1, "mean_absolute_difference_in_changes_between_members_as_percent_of_their_mean_size": null}}}, {"quantity": "the energy of the fastest reaction's top on the layer with one molecule missing, from the reactants, in eV", "methods_and_checks": ["Plane-wave PAW DFT on slabs in the DFT code. Learned potentials proposed the structures, r²SCAN+rVV10 converged them, and any other method is a single point on those. Energies have no zero-point terms. Each member has the fastest of its searched reactions, by transition-state theory at 250 °C and 10 Pa, so the sort can change along the series. A product can fall back until its by-product leaves, or until a further step uses it up, which is assumed to take a second. An H atom that splits off an arriving molecule on a metal is assumed not to return. The layer is one packing in a small periodic cell, on an ideal slab, and a missing molecule repeats in every cell. A real layer has a range of gaps, and boundaries and dirt, and can spread aside to make room. A co-reactant can also change it, as by hydrolysing a silane's remaining ligands. So these numbers don't say whether a real film grows. No barrier in a layer has been checked against a measurement. Forty cases on layers were searched again, from another seed and with twice the effort. In r²SCAN+rVV10, 76 bound states moved by 0.06 eV on average (5% of the binding), and three were lower by 0.2 to 0.9 eV. 126 reactions' tops moved by 0.15 eV (13% of their mean distance from the gas's level): 12 were lower by 0.2 to 1.3 eV, and 14 higher by 0.2 to 1.0. So the fastest rate at 250 °C moved over a hundredfold on 17 of 75 faces. Both searches share their potentials and their rules for sites, and can miss the same path. These are calculated steps on ideal slabs, and no forecast of whether or where a film grows, even where the methods agree. A rule that we built on such steps called 22 of 50 published cases of selective deposition rightly (44%), where always saying “no selectivity” gets 25."], "members": [{"member": "AcOH [acetic acid]", "note": "N–H* + Hf(NEtMe)₄ → N–Hf(NEtMe)₃* + HNEtMe.", "r²SCAN+rVV10": 0.07, "rev-vdW-DF2": 0.27, "optB88-vdW": -0.18, "HSE06-D3(BJ)": 0.23, "ωB97M-V": 0.02}, {"member": "Hacac [acetylacetone (enol)]", "note": "N–H* + Hf(NEtMe)₄ → N–Hf(NEtMe)₃* + HNEtMe. Its top is a constrained structure, and no saddle.", "r²SCAN+rVV10": 1.44, "rev-vdW-DF2": 1.69, "optB88-vdW": 1.12, "HSE06-D3(BJ)": 1.67, "ωB97M-V": 1.21}], "agreement": {"margin": 0.1, "all methods": {"on_each_member's_sign": {"agree": 1, "disagree": 1}, "on_each_pair's_order": {"agree": 1, "disagree": 0}}, "rev-vdW-DF2 against r²SCAN+rVV10": {"on_each_member's_sign": {"agree": 1, "disagree": 0, "too_close_to_tell": 1}, "on_each_pair's_order": {"agree": 1, "disagree": 0}, "mean_difference": 0.225, "mean_absolute_difference_as_percent_of_the_mean_size": 29.8, "mean_absolute_difference_in_changes_between_members_as_percent_of_their_mean_size": 3.6}, "optB88-vdW against r²SCAN+rVV10": {"on_each_member's_sign": {"agree": 1, "disagree": 0, "too_close_to_tell": 1}, "on_each_pair's_order": {"agree": 1, "disagree": 0}, "mean_difference": -0.285, "mean_absolute_difference_as_percent_of_the_mean_size": 37.7, "mean_absolute_difference_in_changes_between_members_as_percent_of_their_mean_size": 5.1}, "HSE06-D3(BJ) against r²SCAN+rVV10": {"on_each_member's_sign": {"agree": 1, "disagree": 0, "too_close_to_tell": 1}, "on_each_pair's_order": {"agree": 1, "disagree": 0}, "mean_difference": 0.195, "mean_absolute_difference_as_percent_of_the_mean_size": 25.8, "mean_absolute_difference_in_changes_between_members_as_percent_of_their_mean_size": 5.1}, "ωB97M-V against r²SCAN+rVV10": {"on_each_member's_sign": {"agree": 1, "disagree": 0, "too_close_to_tell": 1}, "on_each_pair's_order": {"agree": 1, "disagree": 0}, "mean_difference": -0.14, "mean_absolute_difference_as_percent_of_the_mean_size": 18.5, "mean_absolute_difference_in_changes_between_members_as_percent_of_their_mean_size": 13.1}}}]}